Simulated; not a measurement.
{"subject": "Diffusion of Pd along the coincidence interface of Ir(111) with O-terminated α-quartz SiO2(0001)", "series": ["Solutes and the host's own atoms diffusing along the coincidence interface of Ir(111) with O-terminated α-quartz SiO2(0001), in which the moving element changes", "Diffusion of Pd along interfaces of Ir (fcc), in which the liner or cap changes"], "method": "Plane-wave PAW r²SCAN, at a cutoff of 570 eV, with no spin–orbit coupling, zero-point energy, tunnelling or entropy. The periodic cell has 146 sites and one defect, 9.8 Å from its images. Its size is fixed, as are the atoms at its second interface, 12.7 Å away through the Ir and 11.2 Å on the other side. The perfect crystal's cell has 108 sites, and meshes that are about as dense. A learned potential proposed the defect's forms and the hops between them, some of several atoms at once, from 4.5 Å into the Ir, where heights are negative, to 1.0 Å beyond the interface. The guest wasn't tried on the sites of the SiO2 or inside that, where it may lie lower. An optimiser of ours then relaxed on r²SCAN's forces the forms that might be lowest, and the forms and saddles of the lowest routes, aiming at 0.03 eV/Å, on 6 k-points and with a Gaussian smearing of 0.25 eV. Those runs had no spin. It passed by those of the host's hops that the potential, corrected by the case's DFT results, put about 0.3 eV or more under their route's top. For some lesser hop it found only a path that stays under the route's top, and no saddle. Hops in which atoms pass from site to site in a ring round the cell were left out. Each relaxed hop was traced from end to end, in steps that move no atom by more than about 1 Å, so a short one may have no points but its ends and its top. No frequencies were calculated. Each energy is a single point on 31 k-points, with a search for lower electronic states, extrapolated from a smearing of 0.15 eV. There the program solves a few k-points and interpolates to the rest, and the search's trials take a coarser mesh. The other methods are such single points on r²SCAN's deciding structures, on 31 k-points, scaled to their own volume of Ir: PBEsol (510 eV, lengths × 0.9959) and RPBE (510 eV, lengths × 1.011). Lengths, charges and moments are r²SCAN's. A route is a chain of hops that carries Pd on without end, at least partly along the named direction, and its migration barrier is its highest point over that defect's lowest form. A guest and its vacancy or extra atom travel together, within about half the cell's width, so routes on which they part are left out. Each activation energy counts from the lowest state in its own cell, so where the interface binds the mover it can have a higher one than the crystal and still carry more. An activation energy adds the cost of forming that defect from the lowest state of Pd in the same cell, with the host's atoms taken from or given to the perfect crystal.", "known_errors": "In random cases without a gap, a second search, twice as hard and on another potential, changed the easiest direction's value by 0.03 eV on average (2% of the mean value), and by over 0.1 eV in 4 of 32, and the other direction's by 0.02 eV on average (1% of the mean value), and by over 0.1 eV in 3 of 32. In tests, mostly of metals' grain boundaries, a new search in a cell of about twice the area changed the easiest direction's value by 0.15 eV on average (8% of the mean value), and by over 0.1 eV in 7 of 12, and the other direction's by 0.13 eV on average (6% of the mean value), and by over 0.1 eV in 3 of 11. One ordered boundary or interface at 0 K isn't a real one, which is more disordered and has many routes.", "lab_check": "This sort missed its lab check, of activation energies along wires' interfaces. Differences between liners or caps were off by 0.39 eV, or 128% of their measured size. Real liners and caps are often amorphous, and ours are crystals.", "clean_interface": {"method": "r²SCAN", "surface_cells_of_wire_and_partner": [13, 4], "angle_between_their_shortest_lattice_vectors_deg": 13.9, "wire_strain_percent": 0, "partner_principal_strains_percent": [-0.4, -0.4], "wire_thickness_A": 12.7, "partner_thickness_A": 11.1, "wire_atoms_in_a_full_layer": 13, "wire_atoms_added_at_the_interface": 0, "wires_outer_layers": [{"atoms": 13, "spacing_from_the_partners_first_layer_A": 1.86}], "pairs_across_the_interface": {"Ir-O": {"shortest_A": 1.94, "within_2.48_A": {"pairs_per_nm2": 14.4, "mean_A": 2.1}}, "Ir-Si": {"shortest_A": 3.01, "within_3.02_A": {"pairs_per_nm2": 1.2, "mean_A": 3.01}}}, "work_of_parting_one_layer_within_the_wire_J_m2": 5.17, "partner": "Every layer of it has distorted, by 0.25 to 0.74 Å.", "found_by": "learned potentials' searches over translations and the number of the wire's atoms, with the lowest forms relaxed in r²SCAN. The orientation and termination were chosen, and the interface was kept sharp."}, "doubts": ["Some of these results are doubtful; see the notes after them."], "in_the_perfect_crystal": [{"defect": "Pd on a site", "searched": {"PET-MAD": {"starts": 5, "forms": 1}, "r²SCAN": {"forms": 1}}, "forms": [{"form": "A", "Pd": {"neighbours_A": {"Ir": [2.74, 2.74, 2.74, 2.74, 2.74, 2.74, 2.74, 2.74, 2.74, 2.74, 2.74, 2.74]}, "next_atom_beyond_those_A": 3.83, "Voronoi_volume_A3": 14.5, "from_the_nearest_Ir_site_A": 0.0, "Bader_charge_e": 0.05}, "over_the_lowest_form_eV": {"r²SCAN": 0.0}}], "lowest_form_over_the_lowest_state_of_Pd_here_eV": {"r²SCAN": 0.0, "PBEsol": 0.0, "RPBE": 0.0}}, {"defect": "Pd in place of Ir, with one Ir vacancy", "searched": {"PET-MAD": {"starts": 20, "forms": 4, "paths": 10}, "r²SCAN": {"forms": 3, "paths": 2, "further_tops_looked_at": 1}}, "forms": [{"form": "A", "Pd": {"neighbours_A": {"Ir": [2.69, 2.69, 2.69, 2.69, 2.72, 2.72, 2.77, 2.77, 2.77, 2.77, 2.83]}, "next_atom_beyond_those_A": 3.74, "Voronoi_volume_A3": 15.8, "from_the_nearest_Ir_site_A": 0.1, "Bader_charge_e": 0.05}, "emptiest_Ir_site_before_it_was_emptied": {"neighbours_A": {"Ir": [2.72, 2.72, 2.72, 2.72, 2.72, 2.72, 2.72, 2.72, 2.72, 2.72, 2.72, 2.72]}, "next_atom_beyond_those_A": 3.84, "Voronoi_volume_A3": 14.2}, "nearest_atom_to_that_site_now_A": 2.62, "Pd_to_that_A": 2.62, "over_the_lowest_form_eV": {"r²SCAN": 0.0}}, {"form": "B", "Pd": {"neighbours_A": {"Ir": [2.74, 2.74, 2.74, 2.74, 2.74, 2.74, 2.74, 2.74, 2.75, 2.75, 2.75, 2.75]}, "next_atom_beyond_those_A": 3.83, "Voronoi_volume_A3": 14.6, "from_the_nearest_Ir_site_A": 0.01, "Bader_charge_e": 0.04}, "emptiest_Ir_site_before_it_was_emptied": {"neighbours_A": {"Ir": [2.72, 2.72, 2.72, 2.72, 2.72, 2.72, 2.72, 2.72, 2.72, 2.72, 2.72, 2.72]}, "next_atom_beyond_those_A": 3.84, "Voronoi_volume_A3": 14.2}, "nearest_atom_to_that_site_now_A": 2.65, "Pd_to_that_A": 4.7, "over_the_lowest_form_eV": {"r²SCAN": 0.05}}, {"form": "C", "Pd": {"neighbours_A": {"Ir": [2.74, 2.74, 2.74, 2.74, 2.74, 2.74, 2.74, 2.74, 2.74, 2.74, 2.75, 2.8]}, "next_atom_beyond_those_A": 3.83, "Voronoi_volume_A3": 14.6, "from_the_nearest_Ir_site_A": 0.0, "Bader_charge_e": 0.06}, "emptiest_Ir_site_before_it_was_emptied": {"neighbours_A": {"Ir": [2.72, 2.72, 2.72, 2.72, 2.72, 2.72, 2.72, 2.72, 2.72, 2.72, 2.72, 2.72]}, "next_atom_beyond_those_A": 3.84, "Voronoi_volume_A3": 14.2}, "nearest_atom_to_that_site_now_A": 2.64, "Pd_to_that_A": 5.44, "over_the_lowest_form_eV": {"r²SCAN": 0.09}}], "lowest_form_over_the_lowest_state_of_Pd_here_eV": {"r²SCAN": 1.56, "PBEsol": 1.8, "RPBE": 1.47}, "main_hops": [{"hop": 1, "between_forms": ["A", "A"], "atoms_that_move_A": [["Pd", 2.53]], "Pd_at_the_top": {"neighbours_A": {"Ir": [2.5, 2.5, 2.5, 2.5, 2.96, 2.96, 2.96, 2.96]}, "next_atom_beyond_those_A": 3.57, "Voronoi_volume_A3": 18.0, "Bader_charge_e": 0.09}, "top_over_its_two_ends_eV": {"r²SCAN": [1.69, 1.69]}, "top_over_the_lowest_form_eV": {"r²SCAN": 1.69}}, {"hop": 2, "between_forms": ["A", "B"], "atoms_that_move_A": [["Ir", 2.62]], "Ir_at_the_top": {"neighbours_A": {"Ir": [2.48, 2.49, 2.49, 2.5, 2.87, 2.92, 2.92, 2.93]}, "next_atom_beyond_those_A": 3.53, "Voronoi_volume_A3": 17.7, "Bader_charge_e": 0.09}, "top_over_its_two_ends_eV": {"r²SCAN": [2.6, 2.55]}, "top_over_the_lowest_form_eV": {"r²SCAN": 2.6}}], "lowest_route_in_any_direction": {"hops_in_a_repeat": 7, "repeat_A": 2.72, "highest_hop": 2, "migration_barrier_eV": {"r²SCAN": 2.6, "PBEsol": 2.74, "RPBE": 2.44}}}, {"defect": "Pd as an interstitial, or on a site beside an interstitial Ir atom", "not_calculated": "The learned potential put this defect's forms, and any routes that it found, over 1 eV above another's."}], "at_the_interface": [{"defect": "Pd on a site", "searched": {"PET-MAD": {"starts": 42, "forms": 26}, "r²SCAN": {"forms": 4}}, "forms": [{"form": "A", "Pd": {"height_A": -0.81, "neighbours_A": {"Ir": [2.72, 2.72, 2.73, 2.74, 2.76, 2.76, 2.79, 2.79, 2.82], "O": [2.94, 3.21, 3.25, 3.3, 3.33], "Si": [3.37]}, "next_atom_beyond_those_A": 3.85, "Voronoi_volume_A3": 16.8, "from_the_nearest_Ir_site_A": 0.18, "Bader_charge_e": 0.11}, "over_the_lowest_form_eV": {"r²SCAN": 0.0}}, {"form": "B", "Pd": {"height_A": -0.81, "neighbours_A": {"Ir": [2.71, 2.71, 2.73, 2.74, 2.74, 2.76, 2.79, 2.8, 2.83], "O": [2.98, 3.16, 3.27, 3.3, 3.33], "Si": [3.36]}, "next_atom_beyond_those_A": 3.8, "Voronoi_volume_A3": 16.7, "from_the_nearest_Ir_site_A": 0.16, "Bader_charge_e": 0.1}, "over_the_lowest_form_eV": {"r²SCAN": 0.05}}, {"form": "C", "Pd": {"height_A": -0.86, "neighbours_A": {"O": [2.56, 2.78], "Ir": [2.71, 2.71, 2.72, 2.72, 2.75, 2.76, 2.76, 2.78, 2.84]}, "next_atom_beyond_those_A": 3.23, "Voronoi_volume_A3": 15.8, "from_the_nearest_Ir_site_A": 0.14, "Bader_charge_e": 0.19}, "over_the_lowest_form_eV": {"r²SCAN": 0.07}}], "lowest_form_over_the_lowest_state_of_Pd_here_eV": {"r²SCAN": 0.0, "PBEsol": 0.0, "RPBE": 0.07}}, {"defect": "Pd in place of Ir, with one Ir vacancy", "searched": {"PET-MAD": {"starts": 292, "forms": 280, "paths": 257}, "r²SCAN": {"forms": 26, "paths": 8, "further_tops_looked_at": 4}}, "forms": [{"form": "A", "Pd": {"height_A": -0.86, "neighbours_A": {"Ir": [2.72, 2.73, 2.73, 2.75, 2.76, 2.77, 2.78, 2.8], "O": [2.91]}, "next_atom_beyond_those_A": 3.25, "Voronoi_volume_A3": 18.1, "from_the_nearest_Ir_site_A": 0.14, "Bader_charge_e": 0.11}, "emptiest_Ir_site_before_it_was_emptied": {"height_A": -1.0, "neighbours_A": {"O": [2.06]}, "next_atom_beyond_those_A": 2.62, "Voronoi_volume_A3": 13.9}, "nearest_atom_to_that_site_now_A": 2.06, "Pd_to_that_A": 2.7, "over_the_lowest_form_eV": {"r²SCAN": 0.0}}, {"form": "B", "Pd": {"height_A": -0.88, "neighbours_A": {"O": [2.4, 2.6, 3.08, 3.23], "Ir": [2.67, 2.69, 2.7, 2.77, 2.78, 2.79, 2.79, 2.87]}, "next_atom_beyond_those_A": 3.7, "Voronoi_volume_A3": 16.2, "from_the_nearest_Ir_site_A": 0.13, "Bader_charge_e": 0.26}, "emptiest_Ir_site_before_it_was_emptied": {"height_A": -0.96, "neighbours_A": {"O": [2.18]}, "next_atom_beyond_those_A": 2.65, "Voronoi_volume_A3": 14.3}, "nearest_atom_to_that_site_now_A": 2.47, "Pd_to_that_A": 2.71, "over_the_lowest_form_eV": {"r²SCAN": 0.21}}, {"form": "C", "Pd": {"height_A": -0.86, "neighbours_A": {"O": [2.23, 2.98], "Ir": [2.65, 2.71, 2.71, 2.75, 2.76, 2.76, 2.78, 2.82]}, "next_atom_beyond_those_A": 3.18, "Voronoi_volume_A3": 15.8, "from_the_nearest_Ir_site_A": 0.14, "Bader_charge_e": 0.22}, "emptiest_Ir_site_before_it_was_emptied": {"height_A": -0.97, "neighbours_A": {"O": [2.09]}, "next_atom_beyond_those_A": 2.63, "Voronoi_volume_A3": 14.1}, "nearest_atom_to_that_site_now_A": 2.18, "Pd_to_that_A": 2.59, "host_atoms_well_off_their_sites": 1, "over_the_lowest_form_eV": {"r²SCAN": 0.65}}, {"form": "D", "Pd": {"height_A": -0.92, "neighbours_A": {"O": [2.13]}, "next_atom_beyond_those_A": 2.64, "Voronoi_volume_A3": 15.3, "from_the_nearest_Ir_site_A": 0.06, "Bader_charge_e": 0.2}, "emptiest_Ir_site_before_it_was_emptied": {"height_A": -0.96, "neighbours_A": {"O": [2.18]}, "next_atom_beyond_those_A": 2.65, "Voronoi_volume_A3": 14.3}, "nearest_atom_to_that_site_now_A": 2.45, "Pd_to_that_A": 2.79, "over_the_lowest_form_eV": {"r²SCAN": 0.78}}, {"form": "E", "Pd": {"height_A": -0.88, "neighbours_A": {"O": [2.22]}, "next_atom_beyond_those_A": 2.69, "Voronoi_volume_A3": 15.5, "from_the_nearest_Ir_site_A": 0.1, "Bader_charge_e": 0.22}, "emptiest_Ir_site_before_it_was_emptied": {"height_A": -0.97, "neighbours_A": {"O": [2.09]}, "next_atom_beyond_those_A": 2.63, "Voronoi_volume_A3": 14.1}, "nearest_atom_to_that_site_now_A": 2.25, "Pd_to_that_A": 2.8, "over_the_lowest_form_eV": {"r²SCAN": 0.9}}], "lowest_form_over_the_lowest_state_of_Pd_here_eV": {"r²SCAN": 0.08, "PBEsol": 0.16, "RPBE": 0.0}, "main_hops": [{"hop": 1, "between_forms": ["D", "E"], "atoms_that_move_A": [["Pd", 2.81]], "Pd_at_the_top": {"height_A": -0.74, "neighbours_A": {"O": [2.06, 2.1]}, "next_atom_beyond_those_A": 2.44, "Voronoi_volume_A3": 17.0, "Bader_charge_e": 0.41}, "top_over_its_two_ends_eV": {"r²SCAN": [1.97, 1.85]}, "top_over_the_lowest_form_eV": {"r²SCAN": 2.75}}, {"hop": 2, "between_forms": ["C", "B"], "atoms_that_move_A": [["Ir", 2.79], ["O", 1.08], ["O", 1.01], ["O", 0.89], ["Si", 0.85]], "Ir_at_the_top": {"height_A": -0.83, "neighbours_A": {"O": [2.0, 2.07]}, "next_atom_beyond_those_A": 2.47, "Voronoi_volume_A3": 15.8, "Bader_charge_e": 0.55}, "top_over_its_two_ends_eV": {"r²SCAN": [2.24, 2.68]}, "top_over_the_lowest_form_eV": {"r²SCAN": 2.89}}], "lowest_route_along_[-101]": {"hops_in_a_repeat": 21, "repeat_A": {"[-101]": 6.8, "[1-21]": 7.06}, "highest_hop": 2, "migration_barrier_eV": {"r²SCAN": 2.89, "PBEsol": 3.02, "RPBE": 2.61}}, "lowest_route_along_[1-21]": {"hops_in_a_repeat": 21, "repeat_A": {"[-101]": 6.8, "[1-21]": 7.06}, "highest_hop": 2, "migration_barrier_eV": {"r²SCAN": 2.89, "PBEsol": 3.02, "RPBE": 2.61}}}, {"defect": "Pd as an interstitial, or on a site beside an interstitial Ir atom", "searched": {"PET-MAD": {"starts": 310, "forms": 129, "paths": 265}, "r²SCAN": {"forms": 14, "paths": 10, "further_tops_looked_at": 14}}, "forms": [{"form": "A", "Pd": {"height_A": 1.17, "neighbours_A": {"O": [1.99, 2.01]}, "next_atom_beyond_those_A": 2.42, "Voronoi_volume_A3": 13.8, "from_the_nearest_Ir_site_A": 2.43, "Bader_charge_e": 0.67}, "host_atoms_well_off_their_sites": 8, "over_the_lowest_form_eV": {"r²SCAN": 0.0}}, {"form": "B", "Pd": {"height_A": 1.02, "neighbours_A": {"O": [2.02, 2.03, 2.24]}, "next_atom_beyond_those_A": 2.48, "Voronoi_volume_A3": 13.2, "from_the_nearest_Ir_site_A": 2.28, "Bader_charge_e": 0.59}, "host_atoms_well_off_their_sites": 1, "over_the_lowest_form_eV": {"r²SCAN": 1.0}}, {"form": "C", "Pd": {"height_A": 1.34, "neighbours_A": {"O": [2.19, 2.2, 2.22]}, "next_atom_beyond_those_A": 2.46, "Voronoi_volume_A3": 13.3, "from_the_nearest_Ir_site_A": 2.36, "Bader_charge_e": 0.67, "moment_muB": 0.53}, "over_the_lowest_form_eV": {"r²SCAN": 1.38}}], "main_hops": [{"hop": 1, "between_forms": ["C", "B"], "atoms_that_move_A": [["Pd", 1.58], ["O", 0.99], ["O", 0.81]], "Pd_at_the_top": {"height_A": 1.18, "neighbours_A": {"O": [2.14, 2.33, 2.44, 2.46, 2.64, 2.69], "Ir": [2.37], "Si": [2.72, 2.78, 2.82]}, "next_atom_beyond_those_A": 3.2, "Voronoi_volume_A3": 13.3, "Bader_charge_e": 0.57}, "top_over_its_two_ends_eV": {"r²SCAN": [0.51, 0.89]}, "top_over_the_lowest_form_eV": {"r²SCAN": 1.89}}], "lowest_route_along_[-101]": {"highest_hop": 1, "migration_barrier_eV": {"r²SCAN": 1.89, "PBEsol": 1.83, "RPBE": 1.74}}, "lowest_route_along_[1-21]": {"highest_hop": 1, "migration_barrier_eV": {"r²SCAN": 1.89, "PBEsol": 1.83, "RPBE": 1.74}}}], "result": {"in the perfect crystal": {"carried_in_r²SCAN_by": "Pd in place of Ir, with one Ir vacancy", "activation_energy_eV": {"r²SCAN": 4.17, "PBEsol": 4.54, "RPBE": 3.91}}, "along [-101]": {"carried_in_r²SCAN_by": "Pd as an interstitial, or on a site beside an interstitial Ir atom", "activation_energy_eV": {"r²SCAN": 2.07, "PBEsol": 2.28, "RPBE": 2.39}}, "along [1-21]": {"carried_in_r²SCAN_by": "Pd as an interstitial, or on a site beside an interstitial Ir atom", "activation_energy_eV": {"r²SCAN": 2.07, "PBEsol": 2.28, "RPBE": 2.39}}, "segregation_energy_eV_negative_if_bound": {"r²SCAN": -0.92, "PBEsol": -0.88, "RPBE": -0.96}, "easiest_top_over_the_lowest_state_in_the_perfect_crystal_eV": {"r²SCAN": 1.16, "PBEsol": 1.4, "RPBE": 1.43}, "easiest_direction_less_the_perfect_crystal_eV": {"r²SCAN": -2.09, "PBEsol": -2.27, "RPBE": -1.53}, "agreement": "The methods agree on the sign. In r²SCAN, PBEsol and RPBE the activation energy is lower along the interface. They span 0.74 eV, or 33% of the largest.", "with_the_segregation_energy_counted": {"about": "That difference plus the segregation energy is the change in the activation energy of the flux of Pd, while it's dilute and in equilibrium with the perfect crystal. A strongly bound one soon fills its sites, and then gains less.", "easiest_direction_less_the_perfect_crystal_eV": {"r²SCAN": -3.01, "PBEsol": -3.15, "RPBE": -2.49}, "agreement": "The methods agree on the sign. In r²SCAN, PBEsol and RPBE that flux has a lower activation energy along the interface. They span 0.66 eV, or 21% of the largest."}, "log10_rates": {"about": "The common logarithm of (kT/h) exp(−E/kT), per second, with that activation energy as E. The prefactor is assumed, and entropies and correlation are left out, so it may be off by a few powers of ten.", "at_100_C": {"easiest direction": {"r²SCAN": -15.1, "PBEsol": -17.9, "RPBE": -19.4, "spread": 4.3}, "perfect crystal": {"r²SCAN": -43.4, "PBEsol": -48.4, "RPBE": -39.9, "spread": 8.5}}, "at_400_C": {"easiest direction": {"r²SCAN": -2.4, "PBEsol": -3.9, "RPBE": -4.7, "spread": 2.3}, "perfect crystal": {"r²SCAN": -18.1, "PBEsol": -20.8, "RPBE": -16.1, "spread": 4.7}}}}, "structures": {"of": "Pd as an interstitial, or on a site beside an interstitial Ir atom, at the interface, relaxed in r²SCAN", "cell_A": [[9.5154, 2.3545, 0.0], [-6.7967, 7.0634, 0.0], [0.8996, 0.0481, 23.8872]], "interface_at_z_A": 11.94, "symbols": "Si Si Si Si O O O O O O O O Ir Ir Ir Ir Ir Ir Ir Ir Ir Ir Ir Ir Ir O O O O O O O O Si Si Si Si O O O O O O O O Si Si Si Si O O O O O O O O Si Si Si Si O O O O O O O O Si Si Si Si O O O O O O O O Ir Ir Ir Ir Ir Ir Ir Ir Ir Ir Ir Ir Ir Ir Ir Ir Ir Ir Ir Ir Ir Ir Ir Ir Ir Ir Ir Ir Ir Ir Ir Ir Ir Ir Ir Ir Ir Ir Ir Ir Ir Ir Ir Ir Ir Ir Ir Ir Ir Ir Ir Ir Ir Ir Ir Ir Ir Ir Ir Ir Ir Ir Ir Ir Ir Pd", "lowest_form_A": [[6.92, 3.02, 21.11], [3.66, 5.94, 20.97], [1.98, 1.24, 21.06], [-1.11, 5.53, 21.12], [6.95, 1.86, 22.28], [3.87, 4.54, 21.79], [-5.1, 6.9, 21.82], [-1.07, 4.18, 21.99], [-1.36, 6.79, 22.16], [1.69, 2.42, 22.22], [2.85, 6.95, 21.95], [6.92, 4.42, 21.89], [-5.23, 6.78, 23.82], [-0.68, 2.0, 0.01], [-2.09, 4.31, 0.05], [-2.53, 6.75, 23.87], [1.99, 2.03, 0.01], [0.62, 4.4, 0.06], [-0.79, 6.67, 0.04], [4.71, 2.02, 0.02], [4.2, 4.46, 23.78], [2.86, 6.81, 23.87], [7.37, 2.01, 0.01], [6.94, 4.45, 23.86], [4.71, 6.74, 0.04], [-2.03, 7.7, 13.0], [1.96, 5.01, 12.9], [-0.55, 0.22, 12.95], [6.83, 5.26, 13.04], [0.64, 7.3, 13.05], [3.57, 2.96, 12.95], [5.58, 7.58, 12.9], [0.14, 2.83, 13.06], [1.38, 6.14, 13.89], [4.54, 2.01, 13.84], [6.31, 6.51, 13.91], [-0.14, 1.5, 13.92], [5.86, 2.85, 14.32], [2.71, 6.77, 14.65], [1.28, 1.04, 14.58], [-2.04, 5.06, 14.52], [0.51, 5.4, 15.04], [3.82, 1.6, 15.23], [5.21, 6.12, 15.04], [8.28, 3.69, 15.08], [6.85, 3.1, 15.58], [3.76, 6.16, 15.75], [2.34, 1.31, 15.78], [-0.95, 5.19, 15.7], [6.92, 1.69, 16.38], [3.32, 4.72, 16.31], [-4.42, 7.01, 16.62], [-1.15, 3.83, 16.55], [-1.22, 6.46, 16.64], [1.86, 2.55, 16.68], [3.7, 7.19, 16.98], [6.45, 4.24, 16.67], [-0.52, 7.69, 17.42], [2.53, 3.82, 17.42], [4.09, 8.6, 17.63], [7.35, 5.34, 17.47], [-1.71, 8.29, 18.32], [1.3, 4.63, 18.08], [2.77, 9.48, 17.94], [6.27, 6.29, 18.21], [0.72, 7.18, 18.32], [3.56, 3.33, 18.57], [-4.61, 6.04, 19.0], [-1.24, 2.28, 18.58], [1.26, 5.88, 19.11], [4.41, 2.22, 19.39], [-3.6, 4.87, 19.47], [9.14, 3.41, 19.14], [5.61, 2.93, 20.19], [2.81, 5.99, 19.6], [0.96, 1.6, 19.86], [-2.25, 5.55, 20.0], [0.32, 5.66, 20.39], [3.46, 1.44, 20.45], [5.18, 6.42, 20.64], [8.22, 2.66, 20.23], [-4.82, 5.96, 2.14], [0.62, 1.23, 2.19], [-0.74, 3.58, 2.2], [-2.12, 5.92, 2.2], [3.33, 1.25, 2.13], [1.99, 3.6, 2.18], [0.62, 5.97, 2.13], [-0.75, 8.3, 2.22], [4.68, 3.61, 2.11], [3.32, 5.96, 2.15], [1.98, 8.32, 2.11], [7.41, 3.6, 2.12], [6.03, 5.94, 2.17], [-3.48, 5.16, 4.38], [-4.85, 7.5, 4.37], [0.6, 2.79, 4.4], [-0.76, 5.15, 4.38], [-2.12, 7.51, 4.4], [3.32, 2.79, 4.37], [1.96, 5.15, 4.38], [0.6, 7.5, 4.37], [6.03, 2.79, 4.38], [4.67, 5.14, 4.38], [3.31, 7.5, 4.39], [8.75, 2.8, 4.36], [-2.12, 2.8, 4.36], [-2.13, 4.35, 6.61], [-3.49, 6.72, 6.61], [1.94, 2.01, 6.62], [0.58, 4.36, 6.6], [-0.77, 6.73, 6.59], [4.66, 2.01, 6.6], [3.3, 4.35, 6.59], [1.94, 6.71, 6.61], [7.38, 2.01, 6.6], [6.02, 4.36, 6.58], [4.67, 6.72, 6.6], [-6.22, 6.72, 6.59], [-0.78, 2.01, 6.62], [-0.79, 3.56, 8.85], [-2.14, 5.95, 8.83], [3.3, 1.23, 8.85], [1.92, 3.56, 8.87], [0.57, 5.93, 8.82], [-0.78, 8.26, 8.85], [4.63, 3.56, 8.79], [3.27, 5.9, 8.81], [1.9, 8.28, 8.81], [7.38, 3.58, 8.82], [6.02, 5.94, 8.8], [-4.87, 5.94, 8.76], [0.57, 1.23, 8.83], [0.5, 2.79, 11.07], [-0.82, 5.15, 10.94], [-2.12, 7.52, 11.05], [3.31, 2.8, 11.01], [1.94, 5.14, 10.98], [0.58, 7.47, 11.06], [6.02, 2.82, 10.93], [4.65, 5.14, 10.92], [3.3, 7.48, 10.9], [8.7, 2.79, 10.96], [-2.22, 2.82, 11.05], [-3.53, 5.16, 10.93], [1.91, 0.42, 10.95], [1.14, -0.87, 13.12]], "top_of_the_easiest_route_A": [[6.92, 3.02, 21.11], [3.66, 5.94, 20.97], [1.98, 1.24, 21.06], [-1.11, 5.53, 21.12], [6.95, 1.86, 22.28], [3.87, 4.54, 21.79], [-5.1, 6.9, 21.82], [-1.07, 4.18, 21.99], [-1.36, 6.79, 22.16], [1.69, 2.42, 22.22], [2.85, 6.95, 21.95], [6.92, 4.42, 21.89], [-5.23, 6.78, 23.82], [-0.68, 2.0, 0.01], [-2.09, 4.31, 0.05], [-2.53, 6.75, 23.87], [1.99, 2.03, 0.01], [0.62, 4.4, 0.06], [-0.79, 6.67, 0.04], [4.71, 2.02, 0.02], [4.2, 4.46, 23.78], [2.86, 6.81, 23.87], [7.37, 2.01, 0.01], [6.94, 4.45, 23.86], [4.71, 6.74, 0.04], [-2.21, 7.59, 13.08], [1.95, 5.13, 13.0], [-0.14, 0.31, 12.9], [5.29, 5.18, 12.94], [0.67, 7.44, 13.02], [3.27, 2.75, 12.95], [4.78, 7.7, 12.7], [-1.34, 2.66, 13.11], [0.93, 6.07, 13.85], [4.27, 1.9, 13.91], [5.26, 6.55, 13.8], [-0.62, 1.49, 13.94], [5.52, 2.77, 14.43], [1.61, 6.43, 15.28], [0.78, 1.87, 14.76], [-2.97, 4.86, 14.52], [-0.42, 5.25, 14.22], [3.39, 1.53, 15.24], [4.2, 6.25, 14.94], [8.03, 3.1, 15.06], [6.57, 2.86, 15.66], [3.01, 6.03, 15.97], [1.9, 1.34, 15.83], [-1.58, 5.02, 15.32], [6.54, 1.46, 16.43], [2.95, 4.5, 16.49], [-5.09, 6.84, 16.18], [-1.4, 3.64, 16.18], [-1.53, 6.22, 16.42], [1.76, 2.21, 17.15], [3.3, 7.02, 17.2], [6.32, 4.09, 16.68], [-0.79, 7.34, 17.35], [2.41, 3.58, 17.7], [3.87, 8.48, 17.53], [7.28, 5.23, 17.34], [-1.86, 7.95, 18.4], [1.19, 4.31, 18.47], [2.64, 9.37, 18.05], [6.3, 6.23, 18.13], [0.51, 6.78, 18.14], [3.65, 3.21, 18.65], [-4.5, 6.05, 18.67], [-1.18, 2.28, 18.41], [1.2, 5.75, 19.18], [4.44, 2.04, 19.42], [-3.59, 4.88, 19.34], [9.15, 3.45, 19.13], [5.69, 2.75, 20.13], [2.75, 5.96, 19.62], [1.0, 1.6, 19.83], [-2.23, 5.49, 19.96], [0.34, 5.78, 20.52], [3.49, 1.36, 20.54], [5.12, 6.48, 20.51], [8.27, 2.78, 20.29], [-4.8, 5.96, 2.13], [0.65, 1.23, 2.19], [-0.71, 3.58, 2.19], [-2.09, 5.93, 2.21], [3.36, 1.25, 2.13], [2.03, 3.6, 2.18], [0.64, 5.96, 2.13], [-0.71, 8.3, 2.22], [4.71, 3.6, 2.12], [3.35, 5.95, 2.14], [2.01, 8.32, 2.12], [7.45, 3.61, 2.11], [6.07, 5.94, 2.17], [-3.42, 5.16, 4.38], [-4.78, 7.5, 4.37], [0.68, 2.8, 4.39], [-0.69, 5.15, 4.37], [-2.04, 7.51, 4.4], [3.39, 2.8, 4.36], [2.03, 5.15, 4.38], [0.67, 7.5, 4.37], [6.11, 2.8, 4.38], [4.74, 5.14, 4.37], [3.39, 7.49, 4.39], [8.82, 2.79, 4.37], [-2.06, 2.8, 4.36], [-2.03, 4.36, 6.61], [-3.38, 6.71, 6.61], [2.06, 2.01, 6.59], [0.68, 4.37, 6.6], [-0.66, 6.73, 6.61], [4.78, 2.01, 6.58], [3.41, 4.36, 6.62], [2.04, 6.71, 6.61], [7.48, 2.01, 6.6], [6.12, 4.37, 6.58], [4.76, 6.7, 6.58], [-6.11, 6.71, 6.59], [-0.68, 2.01, 6.6], [-0.65, 3.57, 8.8], [-2.01, 5.93, 8.84], [3.48, 1.25, 8.78], [2.08, 3.59, 8.83], [0.72, 5.93, 8.84], [-0.64, 8.26, 8.86], [4.8, 3.58, 8.82], [3.44, 5.9, 8.87], [2.06, 8.25, 8.86], [7.52, 3.57, 8.82], [6.18, 5.92, 8.85], [-4.74, 5.91, 8.74], [0.69, 1.22, 8.75], [0.74, 2.79, 10.92], [-0.66, 5.12, 10.96], [-1.99, 7.51, 11.06], [3.47, 2.82, 10.97], [2.07, 5.14, 11.04], [0.71, 7.49, 11.05], [6.19, 2.79, 10.95], [4.89, 5.12, 11.01], [3.5, 7.5, 10.96], [8.9, 2.76, 10.96], [-1.9, 2.76, 11.09], [-3.37, 5.18, 10.97], [2.1, 0.45, 10.78], [1.95, 0.71, 13.12]]}, "notes_on_the_results": {"doubts": ["For Pd as an interstitial, or on a site beside an interstitial Ir atom, at the interface: in its lowest form the two sides have sheared by 0.4 Å, which one defect couldn't do to a wide interface, so its energy depends on the cell's coverage."]}, "run_times": ["search for forms and paths on the learned potential PET-MAD, 30 runs (107 to 147 atoms): 2 to 2,478 s each on 8 vCPUs (AMD EPYC, AMD EPYC 9755, Intel Xeon).", "search for forms and paths on the learned potential PET-MAD, 3 runs (145 to 147 atoms): 37 to 8,185 s each on 16 vCPUs (AMD EPYC, AMD EPYC 9755).", "force constants on the learned potential PET-MAD, from which DFT's optimiser starts, 23 runs (145 to 147 atoms): 46 to 253 s each on 8 vCPUs (AMD EPYC, AMD EPYC 9755, Intel Xeon).", "r²SCAN relaxations of forms, paths and saddles in the DFT code, 34 runs (145 to 147 atoms): 14 to 381 s each on one H100.", "r²SCAN single point, with a search for lower electronic states, in the DFT code, 20 runs (107 to 147 atoms): 42 to 74 s each on one H100.", "PBEsol stresses of the perfect crystal, for its lattice, in the DFT code (1 atoms): 5 s on 16 vCPUs (AMD EPYC).", "PBEsol single point, with a search for lower electronic states, in the DFT code, 10 runs (107 to 147 atoms): 23 to 38 s each on one H100.", "RPBE stresses of the perfect crystal, for its lattice, in the DFT code (1 atoms): 5 s on 16 vCPUs (AMD EPYC).", "RPBE single point, with a search for lower electronic states, in the DFT code, 10 runs (107 to 147 atoms): 26 to 50 s each on one H100.", "r²SCAN single point, with a search for lower electronic states, in the DFT code, 2 runs (108 to 146 atoms): 48 to 49 s each on one H200.", "PBEsol single point, with a search for lower electronic states, in the DFT code, 2 runs (108 to 146 atoms): 22 s each on one H200.", "RPBE single point, with a search for lower electronic states, in the DFT code, 2 runs (108 to 146 atoms): 22 to 29 s each on one H200.", "r²SCAN relaxations of forms, paths and saddles in the DFT code, 5 runs (107 to 108 atoms): 485 to 994 s each on 8 vCPUs (AMD EPYC 9755)."]}